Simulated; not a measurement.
{"series": "Defects on a site of Zn in zinc-blende ZnTe, at the charge -1", "what_changes": "the guest", "about": "These values are gathered from the members' own records, and the series may have further members that aren't given here. A pair of members is compared in the methods that have both. The methods disagree on it if two put it in opposite orders, each by more than any stated margin, and it's otherwise too close to tell if one is within that margin. Signs are counted likewise. A percentage is null where the mean size is within the margin. Agreement between methods doesn't show that they're right.", "quantities": [{"quantity": "the relaxation volume with the Fermi level tied to the valence band's edge, in Å³", "methods_and_checks": ["Plane-wave PAW DFT, from supercells' stresses, with each method on its own lattice. Against measurements, and as a share of their mean size, HSE06 missed the volumes of 12 dopants in Si, Ge, GaAs and diamond by 20% on average, the pressure shifts of 16 levels in Si, Ge, GaAs and InP by 19%, and the traceless dipoles of 6 defects in Si and diamond by 26%, with every clear sign right. Most of those levels' shifts are largely the band's own. No other host was checked, and so no oxide or nitride."], "members": [{"member": "Bi on a site of Zn", "HSE06": 29.9, "DD-r²SCAN": 30.5, "r²SCAN": 30.6}, {"member": "Co on a site of Zn", "HSE06": -6.4, "DD-r²SCAN": -6.4, "r²SCAN": -7.6}, {"member": "Cr on a site of Zn", "HSE06": 4.0, "DD-r²SCAN": 4.3, "r²SCAN": 3.6}, {"member": "Cu on a site of Zn", "HSE06": -8.0, "DD-r²SCAN": -8.3, "r²SCAN": -8.9}, {"member": "Fe on a site of Zn", "HSE06": -4.0, "DD-r²SCAN": -4.0, "r²SCAN": -5.2}, {"member": "Ni on a site of Zn", "HSE06": -8.2, "DD-r²SCAN": -8.5, "r²SCAN": -10.1}, {"member": "a vacancy of Zn", "HSE06": -16.1, "DD-r²SCAN": -15.9, "HSEsol": -19.7}, {"member": "vanadium on a site of Zn", "HSE06": 4.5, "DD-r²SCAN": 5.0, "r²SCAN": 4.6}], "agreement": {"margin": 0.7, "all methods": {"on_each_member's_sign": {"agree": 8, "disagree": 0}, "on_each_pair's_order": {"agree": 26, "disagree": 0, "too_close_to_tell": 2}}, "DD-r²SCAN against HSE06": {"on_each_member's_sign": {"agree": 8, "disagree": 0}, "on_each_pair's_order": {"agree": 26, "disagree": 0, "too_close_to_tell": 2}, "mean_difference": 0.125, "mean_absolute_difference_as_percent_of_the_mean_size": 2.7, "mean_absolute_difference_in_changes_between_members_as_percent_of_their_mean_size": 2.7}, "r²SCAN against HSE06": {"on_each_member's_sign": {"agree": 7, "disagree": 0}, "on_each_pair's_order": {"agree": 19, "disagree": 0, "too_close_to_tell": 2}, "mean_difference": -0.686, "mean_absolute_difference_as_percent_of_the_mean_size": 9.8, "mean_absolute_difference_in_changes_between_members_as_percent_of_their_mean_size": 7.5}}}]}